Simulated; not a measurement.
{"series": "Ordered monolayers: R–PO(OH)₂ → RPO₃H* + ½ H₂; bare Ir(111); 2.24 molecules per nm²", "what_changes": "the tail", "about": "These values are gathered from the members' own records, and the series may have further members that aren't given here. A pair of members is compared in the methods that have both. The methods disagree on it if two put it in opposite orders, each by more than any stated margin, and it's otherwise too close to tell if one is within that margin. Signs are counted likewise. A percentage is null where the mean size is within the margin. Agreement between methods doesn't show that they're right.", "quantities": [{"quantity": "the energy of the equation, per molecule, in eV"}, {"quantity": "the change of work function, in eV", "methods_and_checks": ["Plane-wave PAW DFT in VASP 6.6.1, at 0 K with no vibrations. rev-vdW-DF2 relaxed the structures, and r²SCAN+rVV10, optB88-vdW and BEEF-vdW are single points on those. These calculations missed our marks against measured monolayers, as their changes of work function are off by 69 to 87%, mostly too negative, and their energies are unchecked. A second, harder search of 55 random layers found a packing over 0.1 eV lower for 3 of them, by up to 0.3 eV (16%). It moved their changes of work function, which depend strongly on the packing, by about 0.14 eV (12%) on average, and by up to 1.6 eV."], "members": [{"member": "R = 1H,1H,2H,2H-perfluorohexyl", "rev-vdW-DF2": -0.9, "r²SCAN+rVV10": -0.86, "optB88-vdW": -0.86, "BEEF-vdW": -0.76}, {"member": "R = 1H,1H,2H,2H-perfluorodecyl", "rev-vdW-DF2": -0.91, "r²SCAN+rVV10": -0.89, "optB88-vdW": -0.87, "BEEF-vdW": -0.78}], "agreement": {"margin": 0.3, "all methods": {"on_each_member's_sign": {"agree": 2, "disagree": 0}, "on_each_pair's_order": {"agree": 0, "disagree": 0, "too_close_to_tell": 1}}, "r²SCAN+rVV10 against rev-vdW-DF2": {"on_each_member's_sign": {"agree": 2, "disagree": 0}, "on_each_pair's_order": {"agree": 0, "disagree": 0, "too_close_to_tell": 1}, "mean_difference": 0.03, "mean_absolute_difference_as_percent_of_the_mean_size": 3.3, "mean_absolute_difference_in_changes_between_members_as_percent_of_their_mean_size": null}, "optB88-vdW against rev-vdW-DF2": {"on_each_member's_sign": {"agree": 2, "disagree": 0}, "on_each_pair's_order": {"agree": 0, "disagree": 0, "too_close_to_tell": 1}, "mean_difference": 0.04, "mean_absolute_difference_as_percent_of_the_mean_size": 4.4, "mean_absolute_difference_in_changes_between_members_as_percent_of_their_mean_size": null}, "BEEF-vdW against rev-vdW-DF2": {"on_each_member's_sign": {"agree": 2, "disagree": 0}, "on_each_pair's_order": {"agree": 0, "disagree": 0, "too_close_to_tell": 1}, "mean_difference": 0.135, "mean_absolute_difference_as_percent_of_the_mean_size": 14.9, "mean_absolute_difference_in_changes_between_members_as_percent_of_their_mean_size": null}}}]}